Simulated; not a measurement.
{"formula": "Ca3Sb2", "space_group": "Pnma", "property": "band gap", "method": {"name": "HSE06, without phonons or spin–orbit coupling, but for the values that name the coupling", "program": "dft", "known_error": "In our tests on 150 semiconductors to which it gave 1 to 4 eV, HSE06 missed the measured gap by 0.3 eV on average, and was up to about 1 eV too narrow in ionic ones."}, "notes": ["HSE06's band edges were sought on its k-mesh, at points where the ground state's bands lie at or near their edges, and where its own levels pointed to a narrower gap. So a place that symmetry doesn't fix is usually taken from those bands, and is only rough.", "The change that spin–orbit coupling makes to the gap is from HSE06 made self-consistent with it.", "In our tests on 16 gaps under 4 eV, HSE06 with the coupling was 0.2 eV narrower than measured on average, and it can be 1 eV narrower in an ionic crystal.", "Coordinates of k are in the reciprocal axes of the conventional cell."], "values": {"band_gap_eV": 1.22, "gap_type": "indirect", "valence_top_at": "Γ", "conduction_bottom_at": "zone-boundary point k = (0, 0.5, 0)", "least_direct_gap_eV": 1.43, "least_direct_gap_at": "near k = (0, 0.45, 0)", "band_gap_with_spin_orbit_eV": 1.09, "least_direct_gap_with_spin_orbit_eV": 1.4}, "structure": {"cell": {"a": 8.032, "b": 4.617, "c": 17.163}, "sites": [["Ca", "4c", 0.016, 0.25, 0.1078], ["Ca", "4c", 0.1412, 0.25, 0.7192], ["Ca", "4c", 0.3643, 0.25, 0.9371], ["Sb", "4c", 0.1516, 0.25, 0.3011], ["Sb", "4c", 0.2673, 0.25, 0.5458]], "relaxed_in": "r²SCAN+rVV10", "starting_structure": "a guess, made by putting other elements into another crystal's structure, and relaxing or resizing it with learned potentials"}, "ground_state": {"method": "r²SCAN+rVV10", "program": "dft", "energy_above_hull_meV_per_atom": 3, "band_gap_eV": 1.01, "band_gap_with_spin_orbit_eV": 0.9, "magnetic_order": "none"}, "run_times": {"this_property": ["HSE06 single point with band energies (20 atoms, 24 k-points, bands at 5 k-points): 52 s on 32 vCPUs (AMD EPYC).", "HSE06 single point with band energies (20 atoms, 6 k-points, bands at 2 k-points): 38 s on 16 vCPUs (AMD EPYC).", "HSE06+SOC single point with band energies (20 atoms, 6 k-points, bands at 2 k-points): 2.3 min on 32 vCPUs (AMD EPYC).", "Together these used 1.9 vCPU-hours."]}}